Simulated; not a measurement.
{"title": "Ordered monolayers of R–COOH (R = 11-hydroxyundecyl) on bare rutile SnO₂(110)", "method": "Plane-wave PAW DFT in VASP 6.6.1, at 0 K with no vibrations. rev-vdW-DF2 relaxed the structures, and r²SCAN+rVV10, optB88-vdW and BEEF-vdW are single points on those. The three vdW-DFs use VASP's recommended PAW datasets at 500 eV, and r²SCAN+rVV10 harder ones at 600 eV. The single points have real-space projectors, a dipole correction and on a metal a finer mesh of k-points than the relaxations. Smearing is Gaussian, of 0.15 eV on a metal and otherwise 0.03, and energies are extrapolated to none. At each density, rigid molecules with extended chains were packed from random starts, the learned potential PET-MAD-S with D3 relaxed and varied the best of those, and DFT relaxed the lowest few. The free molecule is the lowest of up to four conformers, with its chain extended. A second search on the potential began from the lowest arrangements of the heads and their protons that it had found with ethyl tails.", "known_errors": "This kind of calculation missed our marks against measured monolayers, each of which was compared at its measured density, or else at the one with the lowest energy per molecule. For 33 layers the change of work function was off by 0.5 to 0.6 eV (69 to 87%, by the functional), mostly too negative, which is about as poor as guessing one value. Only 8 of those were measured from a clean face, and there rev-vdW-DF2 was off by 0.4 eV (56%). The tilts of 22 were off by 23° (109%), mostly too large. The thicknesses of 13 were off by 18%, and the densities of 18 by 19%, both mostly too small. The energies are unchecked. A second, harder search of 55 random layers found a packing over 0.1 eV lower for 3 of them, by up to 0.3 eV (16%). It moved their changes of work function, which depend strongly on the packing, by about 0.14 eV (12%) on average, and by up to 1.6 eV. Finer k-points moved 16 layers' energies by at most 0.02 eV (0.3% on average). The layer is a perfect crystal with at most three molecules in its cell, on a flat face. So small a cell can space the heads unevenly, which overstates a layer's crowding. A real layer has disordered chains, domains and pinholes, and may rebuild the face, as thiolates do on Cu, Ag and Au by binding adatoms. The search started from the stated form of the head, with acidic protons free to move, so another form may be lower. No barrier to forming the layer, or to its falling apart, was calculated. The energies leave out the entropy that a gas loses on binding, and any solvent, so they don't by themselves say which density forms. ", "face": {"name": "bare rutile SnO₂(110)", "made": "The slab was cut from the bulk crystal, with 4 trilayers, of which the lowest 2 are held. Its back is bare and relaxed. It keeps the lattice constants of r²SCAN+rVV10, and was relaxed again in each layer's own cell.", "caveat": "Binding on this face changes with the number of layers. On the bare slab, split water is bound about 0.1 eV (6%) more weakly than with five or six."}, "molecule": {"formula": "C₁₂H₂₄O₃", "smiles": "OC(=O)CCCCCCCCCCCO", "R": "11-hydroxyundecyl"}, "equation": "R–COOH → RCOO* + H*", "notation": "* marks what is on the face, and a negative energy is downhill from the clean face and the gas. The H* is on one of the face's anions. A tilt is from the face's normal, and the thickness runs from the clean face's highest atom to each molecule's highest, both other than H, and is averaged over the cell's molecules. The change of work function is that of the vacuum level over the face, against that under the slab. It leaves out band bending.", "layers": [{"molecules_per_nm²": 4.66, "area_per_molecule_Å²": 21.5, "molecules_in_the_cell": 2, "k_points": "3×3", "energy_of_the_equation_per_molecule_eV": {"rev-vdW-DF2": -2.78, "r²SCAN+rVV10": -3.06, "optB88-vdW": -3.29, "BEEF-vdW": -2.21}, "energy_per_area_in_rev-vdW-DF2_eV_per_nm²": -13.0, "change_of_work_function_eV": {"rev-vdW-DF2": -1.9, "r²SCAN+rVV10": -1.98, "optB88-vdW": -1.89, "BEEF-vdW": -1.83}, "tilt_of_each_tail_degrees": [40, 38], "thickness_Å": 13.8, "gauche_bonds_within_the_cell's_tails": 0, "each_molecule's_bonds_to_the_face_Å": ["none", "O–Sn 2.16, O–Sn 2.18"], "packings_relaxed_with_the_potential": 480, "DFT's_other_packings_above_it_eV_per_molecule": [0.0, 0.07], "notes_on_the_results": {"doubts": ["Not every molecule has a bond to the face, going by distances.", "Protons moved as it relaxed. In each cell the molecules have given 1 to the face, where by the equation they give 2. The values are of the relaxed structure."]}}, {"molecules_per_nm²": 3.11, "area_per_molecule_Å²": 32.2, "molecules_in_the_cell": 2, "k_points": "2×3", "energy_of_the_equation_per_molecule_eV": {"rev-vdW-DF2": -3.22, "r²SCAN+rVV10": -3.56, "optB88-vdW": -3.71, "BEEF-vdW": -2.72}, "energy_per_area_in_rev-vdW-DF2_eV_per_nm²": -10.0, "change_of_work_function_eV": {"rev-vdW-DF2": -2.51, "r²SCAN+rVV10": -2.57, "optB88-vdW": -2.51, "BEEF-vdW": -2.43}, "tilt_of_each_tail_degrees": [58, 58], "thickness_Å": 9.5, "gauche_bonds_within_the_cell's_tails": 0, "each_molecule's_bonds_to_the_face_Å": ["O–Sn 2.15", "O–Sn 2.15, O–Sn 2.17"], "packings_relaxed_with_the_potential": 480, "DFT's_other_packings_above_it_eV_per_molecule": [0.04, 0.13]}, {"molecules_per_nm²": 2.33, "area_per_molecule_Å²": 42.9, "molecules_in_the_cell": 1, "k_points": "3×3", "energy_of_the_equation_per_molecule_eV": {"rev-vdW-DF2": -3.37, "r²SCAN+rVV10": -3.79, "optB88-vdW": -3.84, "BEEF-vdW": -2.99}, "energy_per_area_in_rev-vdW-DF2_eV_per_nm²": -7.9, "change_of_work_function_eV": {"rev-vdW-DF2": -1.79, "r²SCAN+rVV10": -1.86, "optB88-vdW": -1.78, "BEEF-vdW": -1.72}, "tilt_of_each_tail_degrees": [67], "thickness_Å": 7.9, "gauche_bonds_within_the_cell's_tails": 0, "each_molecule's_bonds_to_the_face_Å": ["O–Sn 2.15, O–Sn 2.20"], "packings_relaxed_with_the_potential": 240, "DFT's_other_packings_above_it_eV_per_molecule": [0.02, 0.11]}], "between_the_densities": {"molecules_per_nm²_with_the_lowest_energy_per_molecule": {"rev-vdW-DF2": 2.33, "r²SCAN+rVV10": 2.33, "optB88-vdW": 2.33, "BEEF-vdW": 2.33}, "one_density_is_within_0.05_eV_of_the_lowest_in_every_method": true, "energy_of_each_added_molecule_eV": {"from 2.33 to 3.11 per nm²": {"rev-vdW-DF2": -2.8, "r²SCAN+rVV10": -2.9, "optB88-vdW": -3.3, "BEEF-vdW": -1.9}, "from 3.11 to 4.66 per nm²": {"rev-vdW-DF2": -1.9, "r²SCAN+rVV10": -2.0, "optB88-vdW": -2.4, "BEEF-vdW": -1.2}}, "note": "An added molecule's energy is a small difference between two layers, which magnifies their errors several times."}, "structure_of_one_layer": {"molecules_per_nm²": 3.11, "cell_Å": [[-9.087, 1.833, 0.0], [1.224, -7.332, 0.0], [0.0, 0.0, 48.0]], "atoms_Å": ["O -4.55 0.92 1.00 held", "Sn -2.62 -1.83 2.57 held", "Sn -2.01 -5.50 2.16 held", "O -2.03 0.10 2.29 held", "O -3.22 -3.77 2.29 held", "O -4.55 0.92 3.62 held", "O -2.62 -1.83 4.56 held", "Sn -4.55 0.92 5.63 held", "Sn -3.93 -2.75 5.90 held", "O -2.76 -4.42 5.74 held", "O -1.26 -6.58 5.75 held", "O -2.62 -1.83 7.17 held", "O -4.53 0.90 7.77", "Sn -2.62 -1.85 9.26", "Sn -2.00 -5.50 9.09", "O -2.05 0.14 9.24", "O -3.17 -3.82 9.13", "O -4.55 0.96 10.43", "O 0.04 -0.04 11.34", "Sn -4.55 0.89 12.50", "Sn -3.95 -2.81 12.67", "O -2.71 -4.49 12.74", "O -1.26 -6.62 12.56", "O -2.62 -1.83 13.98", "O -0.70 -4.58 1.00 held", "Sn -0.00 -0.00 2.57 held", "Sn 0.61 -3.67 2.16 held", "O -7.27 -3.56 2.29 held", "O -0.60 -1.94 2.29 held", "O -0.70 -4.58 3.62 held", "O -0.00 0.00 4.56 held", "Sn -0.70 -4.58 5.63 held", "Sn -1.31 -0.92 5.90 held", "O -0.14 -2.59 5.74 held", "O -7.72 -2.91 5.75 held", "O -0.00 -0.00 7.17 held", "O -0.68 -4.60 7.78", "Sn 0.01 -0.01 9.26", "Sn 0.62 -3.68 9.10", "O -7.30 -3.53 9.21", "O -0.56 -1.99 9.18", "O -0.72 -4.56 10.47", "O -5.17 -3.75 11.26", "Sn -0.67 -4.62 12.55", "Sn -1.29 -0.96 12.61", "O -0.08 -2.63 12.78", "O -7.70 -2.91 12.50", "O -0.04 0.03 14.01", "O -7.17 -0.92 1.00 held", "Sn -5.24 -3.67 2.57 held", "Sn -5.86 -0.00 2.16 held", "O -4.65 -1.73 2.29 held", "O -5.84 -5.60 2.29 held", "O -7.17 -0.92 3.62 held", "O -5.24 -3.67 4.56 held", "Sn -7.17 -0.92 5.63 held", "Sn -6.56 -4.58 5.90 held", "O -6.61 1.08 5.74 held", "O -5.10 -1.08 5.75 held", "O -5.24 -3.67 7.17 held", "O -7.16 -0.94 7.77", "Sn -5.23 -3.68 9.24", "Sn -5.85 -0.01 9.10", "O -4.67 -1.69 9.20", "O -5.81 -5.66 9.14", "O -7.19 -0.90 10.44", "O -2.56 -1.96 11.32", "Sn -7.11 -0.95 12.52", "Sn -6.49 -4.57 12.67", "O -6.61 1.04 12.51", "O -5.05 -1.10 12.35", "O -5.26 -3.64 13.95", "O -0.33 -5.01 14.64", "C -0.62 -4.28 15.68", "O -1.43 -3.33 15.68", "C 0.08 -4.64 16.98", "C 1.33 -5.51 16.89", "C 2.09 -5.51 18.21", "C 3.38 -6.34 18.20", "C 4.12 -6.26 19.54", "C 5.43 -7.04 19.57", "C 6.15 -6.97 20.92", "C 7.46 -7.76 20.94", "C 8.19 -7.73 22.29", "C 9.48 -8.54 22.25", "C 10.22 -8.54 23.57", "O 11.46 -9.27 23.38", "H 0.32 -3.67 17.46", "H -0.68 -5.11 17.63", "H 1.99 -5.13 16.08", "H 1.07 -6.55 16.62", "H 1.43 -5.88 19.02", "H 2.34 -4.47 18.49", "H 4.04 -5.99 17.38", "H 3.14 -7.39 17.96", "H 3.46 -6.64 20.35", "H 4.32 -5.20 19.78", "H 6.10 -6.66 18.77", "H 5.24 -8.10 19.32", "H 5.47 -7.35 21.71", "H 6.35 -5.91 21.17", "H 8.13 -7.36 20.16", "H 7.26 -8.81 20.66", "H 8.41 -6.68 22.56", "H 7.52 -8.13 23.07", "H 10.15 -8.14 21.47", "H 9.25 -9.59 21.98", "H 10.44 -7.50 23.89", "H 9.61 -9.03 24.35", "H 11.93 -9.31 24.24", "O -4.79 0.51 14.60", "C -5.59 -0.32 15.15", "O -6.66 -0.82 14.65", "C -5.20 -0.82 16.52", "C -3.77 -0.46 16.94", "C -3.26 -1.36 18.07", "C -1.78 -1.13 18.38", "C -1.24 -2.06 19.46", "C 0.25 -1.88 19.73", "C 0.80 -2.81 20.82", "C 2.29 -2.61 21.07", "C 2.86 -3.56 22.13", "C 4.36 -3.37 22.34", "C 4.96 -4.35 23.34", "O 6.37 -4.10 23.41", "H -5.95 -0.47 17.25", "H -5.32 -1.92 16.47", "H -3.72 0.60 17.24", "H -3.11 -0.58 16.07", "H -3.39 -2.42 17.77", "H -3.86 -1.21 18.99", "H -1.61 -0.08 18.68", "H -1.20 -1.29 17.44", "H -1.43 -3.11 19.17", "H -1.80 -1.90 20.40", "H 0.45 -0.83 20.02", "H 0.82 -2.04 18.79", "H 0.60 -3.86 20.53", "H 0.24 -2.63 21.76", "H 2.47 -1.57 21.38", "H 2.84 -2.76 20.13", "H 2.32 -3.40 23.09", "H 2.66 -4.61 21.84", "H 4.57 -2.34 22.67", "H 4.89 -3.50 21.37", "H 4.49 -4.21 24.33", "H 4.76 -5.39 23.01", "H 6.80 -4.84 23.87", "H -0.53 0.76 14.49", "H -2.15 -2.49 14.64"]}, "run_times": ["rev-vdW-DF2 relaxation of a molecule in VASP, with the learned potential PET-MAD-S choosing the steps, 3 runs (39 atoms): 444 to 536 s each on 32 vCPUs (AMD EPYC).", "single points of a molecule in VASP, in rev-vdW-DF2, optB88-vdW, BEEF-vdW (39 atoms): 585 s on 32 vCPUs (AMD EPYC).", "single points of a molecule in VASP, in r²SCAN+rVV10 (39 atoms): 527 s on 32 vCPUs (AMD EPYC).", "search over packings with the learned potential PET-MAD-S and D3, 12 runs (70 to 150 atoms): 824 to 2,824 s each on 32 vCPUs (AMD EPYC, Intel Xeon).", "rev-vdW-DF2 relaxation in VASP, with the learned potential PET-MAD-S choosing the steps, 12 runs (72 to 150 atoms): 668 to 1,759 s each on 32 vCPUs (AMD EPYC, Intel Xeon).", "rev-vdW-DF2 relaxation in VASP, with the learned potential PET-MAD-S choosing the steps, 4 runs (48 atoms): 742 to 1,562 s each on 16 vCPUs (AMD EPYC).", "single points in VASP, in rev-vdW-DF2, optB88-vdW, BEEF-vdW, 4 runs (72 to 150 atoms): 1,594 to 3,207 s each on 32 vCPUs (AMD EPYC, Intel Xeon).", "single points in VASP, in r²SCAN+rVV10, 5 runs (48 to 150 atoms): 900 to 4,588 s each on 32 vCPUs (AMD EPYC, Intel Xeon).", "single points in VASP, in rev-vdW-DF2, with spin, 3 runs (87 to 150 atoms): 870 to 1,725 s each on 32 vCPUs (AMD EPYC, Intel Xeon).", "single points in VASP, in rev-vdW-DF2, optB88-vdW, BEEF-vdW (48 atoms): 1,268 s on 16 vCPUs (Intel Xeon).", "search over packings with the learned potential PET-MAD-S and D3, 6 runs (59 to 87 atoms): 271 to 586 s each on 16 vCPUs (AMD EPYC, Intel Xeon)."]}